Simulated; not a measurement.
{"material": "Cmce KO(110) on Cmcm AgCuS(010)", "family": "junctions of semiconductors and insulators", "design": {"substrate": "AgCuS", "film": "KO", "fit": 1}, "method": "One abrupt interface between two stoichiometric slabs in vacuum, at 0 K, with the film strained to the substrate. Indices are on the axes of each space group's standard setting. Each crystal was relaxed beforehand in r²SCAN+rVV10 in VASP. The learned potential PET-MAD ranked its faces and endings, and with D3 chose the arrangement, and but for magnetic metals and some other magnets set the film's thinning and inner displacements and each slab's far face, which DFT holds as they are. r²SCAN+rVV10 in our DFT code (PAW, 480 eV, dipole correction) relaxed up to 6 Å on each side of the interface, and the same atoms of each slab alone, for up to three pairs of endings. The values are those of the pair with the highest work of separation less the cost of its two cuts, which is the potential's less what the bare slabs gain in DFT. Band edges are those of the unstrained bulk crystals in HSE06, plus any spin–orbit shift from r²SCAN in VASP, lined up by the atoms' potentials in each slab's middle, and followed to the interface along any field there.", "check_against_measurements": {"summary": "The valence offsets were compared with published measurements on 103 pairs, whatever face was measured, and the conduction offsets on 40, many of them derived from measured gaps. They were 0.91 and 0.93 eV off (root mean square). Half of the valence offsets were within 0.38 eV, but 19 missed by over 1 eV, and the worst by 3.9 eV. Sorted afterwards, those with a face that is said to be made neutral by a partly filled plane, or with a warning of a field, did no better than predicting no change, and those with a gap of over 6 eV were about 1.2 eV off. The work and the dipole are unchecked. About a fifth of the library was added after this comparison: most of its magnets, ordered alloys and semimetals, every crystal of over 24 atoms, and those with Pr, Nd or a noble gas.", "properties": {"valence offset": {"bar": "missed, with a mean error in a change of 0.92 eV, against a bar of 0.35 and 1.76 for predicting no change", "least_change_taken_as_resolved": "0.95 eV"}, "conduction offset": {"bar": "missed, with a mean error in a change of 0.70 eV, against a bar of 0.35 and 1.42 for predicting no change", "least_change_taken_as_resolved": "0.95 eV"}}}, "warnings": ["Nothing tests how far the two crystals would react in time, or whether this interface could be grown. Other faces, endings or oxygen contents can give very different values."], "caution": "Some of these results are doubtful; see the notes after them.", "substrate": {"formula": "AgCuS", "space_group": "Cmcm", "lattice_lengths_A": [3.934, 6.718, 8.112], "face": "(010)", "cells_in_the_ending": 1, "outer_planes_before_relaxing": "S, Ag₂Cu at 1.3 Å, Cu at 1.6 Å, S at 2.7 Å", "on_the_relaxed_bare_face": "each element's outermost atom lies at a depth of 0.0 Å for S, 1.0 Å for Cu and 1.3 Å for Ag", "hse06_gap_eV": 1.13, "r2scan_rvv10_gap_without_spin_orbit_coupling_eV": 0.47, "spin_orbit_coupling_included": true, "bare_ionisation_energy_eV": 5.81, "bare_electron_affinity_eV": 4.68}, "film": {"formula": "KO", "space_group": "Cmce", "lattice_lengths_A": [6.664, 6.911, 6.423], "face": "(110)", "cells_in_the_ending": 1, "outer_planes_before_relaxing": "KO, KO at 0.9 Å, KO at 2.4 Å", "on_the_relaxed_bare_face": "each element's outermost atom lies at a depth of 0.0 Å for K and 0.2 Å for O", "note": "The lattice lengths are the unstrained crystal's, and the bare levels the strained film's.", "hse06_gap_eV": 4.24, "r2scan_rvv10_gap_without_spin_orbit_coupling_eV": 2.93, "spin_orbit_coupling_included": false, "bare_ionisation_energy_eV": 3.58, "bare_electron_affinity_eV": -0.66}, "fit": "3 cells of KO(110) on 3 of AgCuS(010), with [1-1-2] along [001], in 95.7 Å² and 222 atoms; the film is strained by +4.5% and −0.9% in the plane and −1.6% along its normal", "values": {"valence_offset_eV": -0.31, "conduction_offset_eV": 2.8, "work_of_separation_J_per_m2": 0.59, "shortest_distance_across_A": 1.84, "interface_dipole_eV": -2.54, "alignment": "straddling (type I), with the lower conduction edge in AgCuS and the higher valence edge in AgCuS"}, "standard_errors": {}, "definitions": {"valence_offset_eV": "The film's valence edge less the substrate's.", "conduction_offset_eV": "The film's conduction edge less the substrate's.", "work_of_separation_J_per_m2": "The energy to part the interface into two relaxed slabs, with the film still strained.", "shortest_distance_across_A": "The shortest distance between an atom of the substrate and one of the film.", "interface_dipole_eV": "How far joining raises the film's levels against the substrate's, from where a common vacuum level puts them."}, "search": ["the learned potential PET-MAD, with D3's dispersion, relaxed 32 placings, and has a work of separation of 0.76 J/m² for this one", "AgCuS ends, before relaxing and in one cell of its face, in S, Ag₂Cu at 1.3 Å, Cu at 1.6 Å, S at 2.7 Å", "KO ends, before relaxing and in one cell of its face, in KO, KO at 0.9 Å, KO at 2.4 Å"], "other_endings": [], "bonding": "shortest distance across 1.84 Å (O–Cu, the film's atom first); contacts within 1.17 times their covalent radii and 0.7 Å of both atoms' shortest: O–Cu 1.0 per nm² at 1.84 Å, O–Ag 1.0 per nm² at 2.24 Å, K–S 8.4 per nm² at 3.01–3.59 Å, K–Cu 5.2 per nm² at 3.18–3.76 Å, K–Ag 4.2 per nm² at 3.42–3.79 Å", "structure": {"cell_A": [[0.0, 8.112, 0.0], [-11.802, 0.0, 0.0], [0.0, 0.0, 56.0]], "symbols": "S Cu Ag Ag Cu S S Cu Ag Ag Cu S S Cu Ag Ag Cu S S Cu Ag Ag Cu S S Cu Ag Ag Cu S S Cu Ag Ag Cu S S Cu Ag Ag Cu S S Cu Ag Ag Cu S S Cu Ag Ag Cu S S Cu Ag Ag Cu S S Cu Ag Ag Cu S S Cu Ag Ag Cu S S Cu Ag Ag Cu S S Cu Ag Ag Cu S S Cu Ag Ag Cu S S Cu Ag Ag Cu S S Cu Ag Ag Cu S S Cu Ag Ag Cu S S Cu Ag Ag Cu S S Cu Ag Ag Cu S S Cu Ag Ag Cu S K O O K K O O K K O O K K O O K K O O K K O O K K O O K K O O K K O O K K O O K K O O K K O O K K O O K K O O K K O O K K O O K K O O K K O O K K O O K K O O K K O O K K O O K K O O K K O O K", "substrate_atoms": 126, "positions_from_the_learned_potential_A": [[-7.86, 6.08, 7.16], [-5.89, 6.08, 8.22], [-7.85, 4.11, 8.58], [-7.86, 8.04, 8.59], [-5.89, 2.01, 9.12], [-3.93, 2.03, 9.87], [-5.89, 6.08, 10.57], [-3.93, 6.08, 11.65], [-5.89, 4.08, 11.97], [-5.9, 8.08, 11.98], [-3.93, 2.02, 12.19], [-5.9, 2.03, 13.29], [-3.93, 6.08, 13.92], [-5.9, 6.08, 15.01], [-7.87, 4.06, 15.28], [-7.87, 0.0, 15.28], [-5.9, 2.03, 15.56], [-7.87, 2.03, 16.65], [-5.9, 6.08, 17.28], [-7.87, 6.08, 18.37], [-5.9, 4.06, 18.64], [-5.9, 0.0, 18.64], [-7.87, 2.03, 18.92], [-5.9, 2.03, 20.0], [-7.87, 6.08, 20.64], [-5.9, 6.08, 21.73], [-7.87, 4.06, 22.0], [-7.87, 0.0, 22.0], [-5.9, 2.03, 22.28], [-7.87, 2.03, 23.36], [-5.9, 6.08, 24.0], [-7.85, 5.87, 25.08], [-5.63, 4.09, 25.35], [-6.2, 8.03, 25.45], [-7.83, 2.07, 25.63], [-5.83, 2.03, 26.63], [-8.45, 5.47, 27.42], [-6.3, 5.88, 27.45], [-7.54, 3.53, 28.56], [-8.18, 7.71, 28.2], [-5.44, 2.02, 28.86], [-7.5, 1.3, 29.72], [-3.92, 6.08, 7.16], [-1.95, 6.08, 8.22], [-3.92, 4.11, 8.58], [-3.93, 8.04, 8.59], [-1.96, 2.01, 9.12], [-11.8, 2.03, 9.87], [-1.96, 6.08, 10.57], [-11.79, 6.08, 11.65], [-1.96, 4.08, 11.97], [-1.97, 8.08, 11.98], [-0.0, 2.02, 12.19], [-1.97, 2.03, 13.29], [-0.0, 6.08, 13.92], [-1.97, 6.08, 15.01], [-3.93, 4.06, 15.28], [-3.93, 0.0, 15.28], [-1.97, 2.03, 15.56], [-3.93, 2.03, 16.65], [-1.97, 6.08, 17.28], [-3.93, 6.08, 18.37], [-1.97, 4.06, 18.64], [-1.97, 0.0, 18.64], [-3.93, 2.03, 18.92], [-1.97, 2.03, 20.0], [-3.93, 6.08, 20.64], [-1.97, 6.08, 21.73], [-3.93, 4.06, 22.0], [-3.93, 0.0, 22.0], [-1.97, 2.03, 22.28], [-3.93, 2.03, 23.36], [-1.97, 6.08, 24.0], [-3.89, 6.33, 25.29], [-2.12, 4.19, 25.57], [-1.86, 0.1, 25.2], [-3.84, 2.02, 25.62], [-1.91, 2.05, 26.73], [-4.34, 6.88, 27.58], [-2.24, 6.35, 27.41], [-4.09, 4.42, 28.06], [-2.87, 0.08, 29.33], [-1.65, 2.39, 28.99], [-3.66, 2.82, 29.86], [-11.79, 6.08, 7.16], [-9.82, 6.08, 8.22], [-11.79, 4.11, 8.58], [-11.79, 8.04, 8.59], [-9.83, 2.01, 9.12], [-7.86, 2.03, 9.87], [-9.83, 6.08, 10.57], [-7.86, 6.08, 11.65], [-9.83, 4.08, 11.97], [-9.84, 8.08, 11.98], [-7.87, 2.02, 12.19], [-9.83, 2.03, 13.29], [-7.87, 6.08, 13.92], [-9.83, 6.08, 15.01], [0.0, 4.06, 15.28], [0.0, 0.0, 15.28], [-9.83, 2.03, 15.56], [0.0, 2.03, 16.65], [-9.83, 6.08, 17.28], [0.0, 6.08, 18.37], [-9.83, 4.06, 18.64], [-9.83, 0.0, 18.64], [0.0, 2.03, 18.92], [-9.83, 2.03, 20.0], [0.0, 6.08, 20.64], [-9.83, 6.08, 21.73], [0.0, 4.06, 22.0], [0.0, 0.0, 22.0], [-9.83, 2.03, 22.28], [0.0, 2.03, 23.36], [-9.83, 6.08, 24.0], [-11.78, 6.13, 25.17], [-9.92, 3.93, 25.12], [-9.7, 8.04, 25.43], [-11.78, 2.03, 25.63], [-9.8, 1.99, 26.69], [-0.1, 6.17, 27.48], [-9.3, 5.42, 29.46], [-11.28, 3.93, 28.26], [-11.76, 0.12, 28.7], [-9.59, 1.81, 29.01], [-11.53, 2.16, 30.09], [-7.55, 6.02, 48.84], [-5.03, 5.45, 48.69], [-9.2, 1.31, 47.9], [-10.53, 3.7, 48.03], [-5.86, 4.55, 46.43], [-8.56, 4.91, 46.58], [-9.76, 4.7, 45.67], [-8.52, 2.37, 45.62], [-7.84, 5.95, 44.13], [-5.2, 5.59, 44.15], [-9.27, 1.4, 43.26], [-6.63, 1.04, 43.27], [-5.98, 4.64, 41.77], [-8.69, 5.02, 41.8], [-5.92, 2.07, 40.88], [-8.64, 2.44, 40.91], [-7.99, 6.05, 39.41], [-5.35, 5.69, 39.43], [-9.41, 1.49, 38.53], [-6.77, 1.14, 38.55], [-6.13, 4.74, 37.05], [-8.84, 5.12, 37.08], [-6.14, 2.21, 36.28], [-8.86, 2.58, 36.18], [-8.09, 6.03, 34.5], [-5.4, 5.78, 34.66], [-9.64, 1.64, 33.84], [-7.01, 1.08, 34.14], [-5.27, 4.8, 32.01], [-9.11, 5.58, 32.25], [-6.22, 2.56, 32.34], [-8.57, 3.1, 31.84], [-11.49, 0.61, 48.84], [-8.96, 0.05, 48.69], [-1.33, 4.01, 47.9], [-2.66, 6.4, 48.03], [-9.8, 7.25, 46.43], [-0.7, 7.61, 46.58], [-1.89, 7.4, 45.67], [-0.65, 5.08, 45.62], [-11.78, 0.54, 44.13], [-9.14, 0.18, 44.15], [-1.4, 4.1, 43.26], [-10.56, 3.75, 43.27], [-9.92, 7.35, 41.77], [-0.83, 7.73, 41.8], [-9.85, 4.77, 40.88], [-0.77, 5.15, 40.91], [-0.12, 0.64, 39.41], [-9.28, 0.28, 39.43], [-1.55, 4.2, 38.53], [-10.71, 3.85, 38.55], [-10.06, 7.45, 37.05], [-0.97, 7.83, 37.08], [-10.03, 4.92, 36.19], [-0.87, 5.25, 36.16], [-0.28, 0.66, 34.59], [-9.5, 0.4, 34.67], [-1.73, 4.28, 33.83], [-10.97, 4.03, 33.6], [-10.17, 7.91, 31.94], [-1.25, 7.68, 32.2], [-10.07, 5.3, 31.15], [-1.05, 5.48, 30.85], [-3.62, 3.32, 48.84], [-1.1, 2.75, 48.69], [-5.26, 6.71, 47.9], [-6.6, 1.0, 48.03], [-1.93, 1.84, 46.43], [-4.63, 2.2, 46.58], [-5.83, 1.99, 45.67], [-4.58, 7.78, 45.62], [-3.91, 3.24, 44.13], [-1.27, 2.89, 44.15], [-5.34, 6.8, 43.26], [-2.7, 6.45, 43.27], [-2.05, 1.94, 41.77], [-4.76, 2.32, 41.8], [-1.99, 7.48, 40.88], [-4.7, 7.85, 40.91], [-4.05, 3.34, 39.41], [-1.41, 2.99, 39.43], [-5.48, 6.9, 38.53], [-2.84, 6.55, 38.55], [-2.19, 2.04, 37.05], [-4.9, 2.42, 37.08], [-2.16, 7.6, 36.2], [-4.81, 7.99, 36.11], [-4.1, 3.55, 34.91], [-1.44, 3.08, 34.69], [-5.61, 6.94, 33.75], [-2.96, 6.59, 33.85], [-2.3, 2.0, 32.38], [-4.9, 2.33, 32.93], [-2.55, 7.53, 31.49], [-5.24, 0.26, 31.56]], "relaxed_positions_A": [[-7.86, 6.08, 7.16], [-5.89, 6.08, 8.22], [-7.85, 4.11, 8.58], [-7.86, 8.04, 8.59], [-5.89, 2.01, 9.12], [-3.93, 2.03, 9.87], [-5.89, 6.08, 10.57], [-3.93, 6.08, 11.65], [-5.89, 4.08, 11.97], [-5.9, 8.08, 11.98], [-3.93, 2.02, 12.19], [-5.9, 2.03, 13.29], [-3.93, 6.08, 13.92], [-5.9, 6.08, 15.01], [-7.87, 4.06, 15.28], [-7.87, 0.0, 15.28], [-5.9, 2.03, 15.56], [-7.87, 2.03, 16.65], [-5.9, 6.08, 17.28], [-7.87, 6.08, 18.37], [-5.9, 4.06, 18.64], [-5.9, 0.0, 18.64], [-7.87, 2.03, 18.92], [-5.9, 2.03, 20.0], [-7.87, 6.08, 20.64], [-5.9, 6.08, 21.73], [-7.87, 4.06, 22.0], [-7.87, 0.0, 22.0], [-5.9, 2.03, 22.28], [-7.87, 2.03, 23.36], [-5.9, 6.08, 24.0], [-7.85, 5.89, 25.1], [-5.64, 4.08, 25.34], [-6.24, 8.03, 25.48], [-7.81, 2.08, 25.64], [-5.82, 2.03, 26.66], [-8.46, 5.46, 27.42], [-6.33, 5.88, 27.49], [-7.54, 3.54, 28.61], [-8.22, 7.74, 28.13], [-5.5, 1.96, 28.95], [-7.54, 1.27, 29.73], [-3.92, 6.08, 7.16], [-1.95, 6.08, 8.22], [-3.92, 4.11, 8.58], [-3.93, 8.04, 8.59], [-1.96, 2.01, 9.12], [-11.8, 2.03, 9.87], [-1.96, 6.08, 10.57], [-11.79, 6.08, 11.65], [-1.96, 4.08, 11.97], [-1.97, 8.08, 11.98], [-0.0, 2.02, 12.19], [-1.97, 2.03, 13.29], [0.0, 6.08, 13.92], [-1.97, 6.08, 15.01], [-3.93, 4.06, 15.28], [-3.93, 0.0, 15.28], [-1.97, 2.03, 15.56], [-3.93, 2.03, 16.65], [-1.97, 6.08, 17.28], [-3.93, 6.08, 18.37], [-1.97, 4.06, 18.64], [-1.97, 0.0, 18.64], [-3.93, 2.03, 18.92], [-1.97, 2.03, 20.0], [-3.93, 6.08, 20.64], [-1.97, 6.08, 21.73], [-3.93, 4.06, 22.0], [-3.93, 0.0, 22.0], [-1.97, 2.03, 22.28], [-3.93, 2.03, 23.36], [-1.97, 6.08, 24.0], [-3.88, 6.29, 25.28], [-2.1, 4.18, 25.58], [-1.87, 0.09, 25.19], [-3.85, 2.04, 25.63], [-1.89, 2.02, 26.7], [-4.38, 6.88, 27.51], [-2.28, 6.33, 27.46], [-4.08, 4.37, 27.98], [-2.86, 0.03, 29.35], [-1.67, 2.35, 28.97], [-3.68, 2.81, 29.79], [-11.79, 6.08, 7.16], [-9.82, 6.08, 8.22], [-11.79, 4.11, 8.58], [-11.79, 8.04, 8.59], [-9.83, 2.01, 9.12], [-7.86, 2.03, 9.87], [-9.83, 6.08, 10.57], [-7.86, 6.08, 11.65], [-9.83, 4.08, 11.97], [-9.84, 8.08, 11.98], [-7.87, 2.02, 12.19], [-9.83, 2.03, 13.29], [-7.87, 6.08, 13.92], [-9.83, 6.08, 15.01], [0.0, 4.06, 15.28], [0.0, 0.0, 15.28], [-9.83, 2.03, 15.56], [0.0, 2.03, 16.65], [-9.83, 6.08, 17.28], [0.0, 6.08, 18.37], [-9.83, 4.06, 18.64], [-9.83, 0.0, 18.64], [0.0, 2.03, 18.92], [-9.83, 2.03, 20.0], [0.0, 6.08, 20.64], [-9.83, 6.08, 21.73], [0.0, 4.06, 22.0], [0.0, 0.0, 22.0], [-9.83, 2.03, 22.28], [0.0, 2.03, 23.36], [-9.83, 6.08, 24.0], [-11.77, 6.13, 25.17], [-9.93, 3.95, 25.15], [-9.68, 8.04, 25.45], [-11.76, 2.01, 25.63], [-9.79, 2.01, 26.68], [-0.15, 6.12, 27.45], [-9.28, 5.46, 29.46], [-11.31, 3.96, 28.4], [-11.78, 0.05, 28.73], [-9.62, 1.8, 29.0], [-11.55, 2.11, 30.07], [-7.54, 6.02, 48.83], [-5.02, 5.45, 48.69], [-9.19, 1.3, 47.9], [-10.53, 3.69, 48.02], [-5.86, 4.54, 46.43], [-8.56, 4.9, 46.57], [-9.75, 4.69, 45.67], [-8.51, 2.36, 45.62], [-7.84, 5.94, 44.13], [-5.2, 5.58, 44.14], [-9.26, 1.39, 43.25], [-6.62, 1.04, 43.27], [-5.98, 4.64, 41.77], [-8.69, 5.02, 41.8], [-5.91, 2.06, 40.87], [-8.63, 2.44, 40.91], [-7.98, 6.04, 39.4], [-5.34, 5.68, 39.42], [-9.41, 1.49, 38.53], [-6.77, 1.14, 38.55], [-6.12, 4.74, 37.04], [-8.83, 5.12, 37.08], [-6.13, 2.2, 36.26], [-8.83, 2.57, 36.2], [-8.1, 6.07, 34.52], [-5.41, 5.77, 34.65], [-9.65, 1.67, 33.85], [-7.0, 1.12, 34.11], [-5.29, 4.84, 32.08], [-9.14, 5.58, 32.26], [-6.22, 2.55, 32.25], [-8.61, 3.1, 31.87], [-11.48, 0.61, 48.83], [-8.96, 0.04, 48.69], [-1.32, 4.0, 47.9], [-2.66, 6.4, 48.02], [-9.79, 7.24, 46.43], [-0.69, 7.6, 46.57], [-1.88, 7.4, 45.67], [-0.64, 5.07, 45.62], [-11.77, 0.53, 44.13], [-9.13, 0.18, 44.14], [-1.4, 4.09, 43.25], [-10.56, 3.74, 43.27], [-9.91, 7.34, 41.77], [-0.82, 7.72, 41.8], [-9.85, 4.77, 40.87], [-0.76, 5.14, 40.91], [-0.11, 0.63, 39.4], [-9.27, 0.28, 39.42], [-1.54, 4.19, 38.53], [-10.7, 3.84, 38.55], [-10.05, 7.44, 37.04], [-0.96, 7.82, 37.08], [-10.01, 4.91, 36.16], [-0.89, 5.26, 36.18], [-0.28, 0.7, 34.64], [-9.49, 0.4, 34.64], [-1.72, 4.31, 33.77], [-10.94, 4.02, 33.73], [-10.23, 7.9, 32.04], [-1.24, 7.72, 32.19], [-10.07, 5.31, 31.12], [-1.07, 5.4, 31.08], [-3.61, 3.31, 48.83], [-1.09, 2.74, 48.69], [-5.26, 6.71, 47.9], [-6.59, 0.99, 48.02], [-1.92, 1.84, 46.43], [-4.62, 2.2, 46.57], [-5.82, 1.99, 45.67], [-4.58, 7.77, 45.62], [-3.9, 3.24, 44.13], [-1.26, 2.88, 44.14], [-5.33, 6.8, 43.25], [-2.69, 6.45, 43.27], [-2.04, 1.93, 41.77], [-4.75, 2.31, 41.8], [-1.98, 7.47, 40.87], [-4.7, 7.84, 40.91], [-4.05, 3.34, 39.4], [-1.4, 2.98, 39.42], [-5.47, 6.9, 38.53], [-2.83, 6.54, 38.55], [-2.19, 2.03, 37.04], [-4.9, 2.41, 37.08], [-2.15, 7.6, 36.19], [-4.84, 7.97, 36.15], [-4.1, 3.53, 34.9], [-1.45, 3.11, 34.65], [-5.61, 6.96, 33.75], [-2.97, 6.62, 33.88], [-2.3, 2.02, 32.39], [-4.9, 2.38, 32.86], [-2.55, 7.55, 31.49], [-5.21, 0.24, 31.61]], "largest_force_eV_per_A": 0.02}, "notes_on_the_results": {"warnings": ["The joined cell has rearranged, moving an atom of Cu in AgCuS by 1.3 Å, and another search could end elsewhere.", "The crystals have begun to react or mix, and the values include that. These atoms have lost at least half of their shortest bonds to their own crystal, and are bonded to the other: 1 Cu of AgCuS (from S to O).", "Alone, the slab of AgCuS has rearranged, moving an atom of Cu by 2.1 Å. Its bare levels are that slab's, and the work is measured against it."]}, "run_times": ["structure search with the learned potential PET-MAD and D3 (222 atoms): 776 s on 16 vCPUs (AMD EPYC).", "r²SCAN+rVV10 potentials and edges of a bulk crystal in our DFT code, 2 runs (6 to 8 atoms): 4 to 9 s each on 16 vCPUs (AMD EPYC).", "HSE06 band edges of a bulk crystal in our DFT code, 2 runs (6 to 8 atoms): 7 to 13 s each on 16 vCPUs (AMD EPYC).", "r²SCAN+rVV10 relaxation of a slab in our DFT code, 3 runs (96 to 222 atoms): 95 to 1,355 s each on 16 vCPUs (Intel Xeon).", "r²SCAN+rVV10 single point of a slab in our DFT code (222 atoms): 856 s on 60 vCPUs (Intel Xeon).", "r²SCAN+rVV10 single point of a slab in our DFT code, 2 runs (96 to 126 atoms): 103 to 180 s each on 16 vCPUs (Intel Xeon).", "r²SCAN+rVV10 single point of a slab in our DFT code, with no result as it stopped with an error, 2 runs: 1,497 to 1,537 s each on 16 vCPUs (Intel Xeon)."]}